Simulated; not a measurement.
{"series": "Whole layers on Rh(110)", "what_changes": "the metal", "about": "These values are gathered from the members' own records, and the series may have further members that aren't given here. A pair of members is compared in the methods that have both. The methods disagree on it if two put it in opposite orders, each by more than any stated margin, and it's otherwise too close to tell if one is within that margin. Signs are counted likewise. A percentage is null where the mean size is within the margin. Agreement between methods doesn't show that they're right.", "quantities": [{"quantity": "layer 1's energy per atom over the bulk metal, in eV", "methods_and_checks": ["Slab DFT in our DFT code, on pseudomorphic layers in the face's smallest cell, whose stacking r²SCAN+rVV10 chose and each method relaxed (VASP's values are single points). A negative first layer wets. This method missed our own mark against measurements. In r²SCAN+rVV10 the first layer's sign gave the observed growth in 29 of 35 pairs, and wrongly said 'wets' in 1 and 'does not wet' in 5, while guessing that metals alone are wetted gets 29. Most of the latter misses are cobalt's. Real growth needn't be in equilibrium, and no nitride or carbide was among those pairs. On twelve of their own faces, metals' layers, which should be zero, were within 0.04 eV of it (about 1% of their cohesive energies). The smallest cell can hold a layer that isn't stable. "], "members": [{"member": "Ag", "note": "Its own record lists doubts.", "r²SCAN+rVV10": -0.44, "PBEsol": -0.48, "rev-vdW-DF2": -0.48, "RPBE": -0.43}, {"member": "Al", "note": "Its own record lists doubts.", "r²SCAN+rVV10": -2.17, "PBEsol": -2.12, "rev-vdW-DF2": -2.09, "RPBE": -1.88}, {"member": "Au", "note": "Its own record lists doubts.", "r²SCAN+rVV10": -0.54, "PBEsol": -0.59, "rev-vdW-DF2": -0.58, "RPBE": -0.55}, {"member": "Co", "note": "Its own record lists doubts.", "r²SCAN+rVV10": -0.16, "PBEsol": 0.05, "rev-vdW-DF2": 0.02, "RPBE": 0.01}, {"member": "Cu", "note": "Its own record lists doubts.", "r²SCAN+rVV10": -0.34, "PBEsol": -0.39, "rev-vdW-DF2": -0.41, "RPBE": -0.35}, {"member": "Fe", "note": "Its own record lists doubts.", "r²SCAN+rVV10": -0.47, "PBEsol": -0.17, "rev-vdW-DF2": -0.2, "RPBE": -0.24}, {"member": "Ir", "note": "Its own record lists doubts.", "r²SCAN+rVV10": 0.35, "PBEsol": 0.31, "rev-vdW-DF2": 0.29, "RPBE": 0.31}, {"member": "Mo", "note": "Its own record lists doubts.", "r²SCAN+rVV10": 0.09, "PBEsol": 0.05, "rev-vdW-DF2": 0.07, "RPBE": 0.15}, {"member": "Nb", "note": "Its own record lists doubts.", "r²SCAN+rVV10": -0.73, "PBEsol": -0.64, "rev-vdW-DF2": -0.6, "RPBE": -0.51}, {"member": "Ni", "note": "Its own record lists doubts.", "r²SCAN+rVV10": -0.12, "PBEsol": -0.08, "rev-vdW-DF2": -0.1, "RPBE": -0.08}, {"member": "Os", "note": "Its own record lists doubts.", "r²SCAN+rVV10": 0.85, "PBEsol": 0.78, "rev-vdW-DF2": 0.76, "RPBE": 0.8}, {"member": "Pd", "note": "Its own record lists doubts.", "r²SCAN+rVV10": -0.33, "PBEsol": -0.38, "rev-vdW-DF2": -0.37, "RPBE": -0.36}, {"member": "Pt", "note": "Its own record lists doubts.", "r²SCAN+rVV10": -0.29, "PBEsol": -0.33, "rev-vdW-DF2": -0.33, "RPBE": -0.32}, {"member": "Re", "note": "Its own record lists doubts.", "r²SCAN+rVV10": 0.53, "PBEsol": 0.48, "rev-vdW-DF2": 0.47, "RPBE": 0.55}, {"member": "Ru", "note": "Its own record lists doubts.", "r²SCAN+rVV10": 0.43, "PBEsol": 0.43, "rev-vdW-DF2": 0.43, "RPBE": 0.44}, {"member": "Ta", "note": "Its own record lists doubts.", "r²SCAN+rVV10": -0.57, "PBEsol": -0.52, "rev-vdW-DF2": -0.5, "RPBE": -0.39}, {"member": "Ti", "note": "Its own record lists doubts.", "r²SCAN+rVV10": -1.59, "PBEsol": -1.55, "rev-vdW-DF2": -1.52, "RPBE": -1.35}, {"member": "V", "note": "Its own record lists doubts.", "r²SCAN+rVV10": -0.88, "PBEsol": -0.7, "rev-vdW-DF2": -0.69, "RPBE": -0.63}, {"member": "W", "note": "Its own record lists doubts.", "r²SCAN+rVV10": 0.43, "PBEsol": 0.32, "rev-vdW-DF2": 0.32, "RPBE": 0.43}, {"member": "Zn", "note": "Its own record lists doubts.", "r²SCAN+rVV10": -1.4, "PBEsol": -1.39, "rev-vdW-DF2": -1.37, "RPBE": -1.24}], "agreement": {"margin": 0.04, "PBEsol against r²SCAN+rVV10": {"on_each_member's_sign": {"agree": 19, "disagree": 1}, "on_each_pair's_order": {"agree": 178, "disagree": 3, "too_close_to_tell": 9}, "mean_difference": 0.0215, "mean_absolute_difference_as_percent_of_the_mean_size": 11.9, "mean_absolute_difference_in_changes_between_members_as_percent_of_their_mean_size": 13.1}, "rev-vdW-DF2 against r²SCAN+rVV10": {"on_each_member's_sign": {"agree": 19, "disagree": 0, "too_close_to_tell": 1}, "on_each_pair's_order": {"agree": 177, "disagree": 3, "too_close_to_tell": 10}, "mean_difference": 0.0235, "mean_absolute_difference_as_percent_of_the_mean_size": 12.7, "mean_absolute_difference_in_changes_between_members_as_percent_of_their_mean_size": 13.7}, "RPBE against r²SCAN+rVV10": {"on_each_member's_sign": {"agree": 19, "disagree": 0, "too_close_to_tell": 1}, "on_each_pair's_order": {"agree": 176, "disagree": 3, "too_close_to_tell": 11}, "mean_difference": 0.0855, "mean_absolute_difference_as_percent_of_the_mean_size": 16.1, "mean_absolute_difference_in_changes_between_members_as_percent_of_their_mean_size": 15.7}}}, {"quantity": "layer 2's energy per atom over the bulk metal, in eV", "methods_and_checks": ["Slab DFT in our DFT code, on pseudomorphic layers in the face's smallest cell, whose stacking r²SCAN+rVV10 chose and each method relaxed (VASP's values are single points). A negative first layer wets. This method missed our own mark against measurements. In r²SCAN+rVV10 the first layer's sign gave the observed growth in 29 of 35 pairs, and wrongly said 'wets' in 1 and 'does not wet' in 5, while guessing that metals alone are wetted gets 29. Most of the latter misses are cobalt's. Real growth needn't be in equilibrium, and no nitride or carbide was among those pairs. On twelve of their own faces, metals' layers, which should be zero, were within 0.04 eV of it (about 1% of their cohesive energies). The smallest cell can hold a layer that isn't stable. "], "members": [{"member": "Ag", "note": "Its own record lists doubts.", "r²SCAN+rVV10": -0.02, "PBEsol": -0.02, "rev-vdW-DF2": -0.01, "RPBE": 0.02}, {"member": "Al", "note": "Its own record lists doubts.", "r²SCAN+rVV10": -0.16, "PBEsol": -0.14, "rev-vdW-DF2": -0.16, "RPBE": -0.11}, {"member": "Au", "note": "Its own record lists doubts.", "r²SCAN+rVV10": -0.01, "PBEsol": -0.01, "rev-vdW-DF2": -0.01, "RPBE": -0.01}, {"member": "Co", "note": "Its own record lists doubts.", "r²SCAN+rVV10": 0.28, "PBEsol": 0.35, "rev-vdW-DF2": 0.31, "RPBE": 0.28}, {"member": "Cu", "note": "Its own record lists doubts.", "r²SCAN+rVV10": -0.03, "PBEsol": -0.02, "rev-vdW-DF2": -0.05, "RPBE": -0.05}, {"member": "Fe", "note": "Its own record lists doubts.", "r²SCAN+rVV10": 0.28, "PBEsol": 0.39, "rev-vdW-DF2": 0.34, "RPBE": 0.29}, {"member": "Ir", "note": "Its own record lists doubts.", "r²SCAN+rVV10": -0.08, "PBEsol": -0.11, "rev-vdW-DF2": -0.09, "RPBE": -0.1}, {"member": "Mo", "note": "Its own record lists doubts.", "r²SCAN+rVV10": 0.34, "PBEsol": 0.3, "rev-vdW-DF2": 0.28, "RPBE": 0.31}, {"member": "Nb", "note": "Its own record lists doubts.", "r²SCAN+rVV10": 0.3, "PBEsol": 0.24, "rev-vdW-DF2": 0.22, "RPBE": 0.26}, {"member": "Ni", "note": "Its own record lists doubts.", "r²SCAN+rVV10": 0.26, "PBEsol": 0.25, "rev-vdW-DF2": 0.21, "RPBE": 0.19}, {"member": "Os", "note": "Its own record lists doubts.", "r²SCAN+rVV10": -0.03, "PBEsol": -0.03, "rev-vdW-DF2": -0.02, "RPBE": -0.02}, {"member": "Pd", "note": "Its own record lists doubts.", "r²SCAN+rVV10": -0.07, "PBEsol": -0.08, "rev-vdW-DF2": -0.08, "RPBE": -0.06}, {"member": "Pt", "note": "Its own record lists doubts.", "r²SCAN+rVV10": -0.06, "PBEsol": -0.07, "rev-vdW-DF2": -0.06, "RPBE": -0.06}, {"member": "Re", "note": "Its own record lists doubts.", "r²SCAN+rVV10": 0.05, "PBEsol": 0.06, "rev-vdW-DF2": 0.04, "RPBE": 0.06}, {"member": "Ru", "note": "Its own record lists doubts.", "r²SCAN+rVV10": 0.06, "PBEsol": 0.03, "rev-vdW-DF2": 0.03, "RPBE": 0.04}, {"member": "Ta", "note": "Its own record lists doubts.", "r²SCAN+rVV10": 0.4, "PBEsol": 0.3, "rev-vdW-DF2": 0.28, "RPBE": 0.35}, {"member": "Ti", "note": "Its own record lists doubts.", "r²SCAN+rVV10": 0.46, "PBEsol": 0.41, "rev-vdW-DF2": 0.4, "RPBE": 0.47}, {"member": "V", "note": "Its own record lists doubts.", "r²SCAN+rVV10": 0.4, "PBEsol": 0.42, "rev-vdW-DF2": 0.41, "RPBE": 0.43}, {"member": "W", "note": "Its own record lists doubts.", "r²SCAN+rVV10": 0.49, "PBEsol": 0.4, "rev-vdW-DF2": 0.39, "RPBE": 0.45}, {"member": "Zn", "note": "Its own record lists doubts.", "r²SCAN+rVV10": -0.02, "PBEsol": -0.01, "rev-vdW-DF2": -0.04, "RPBE": 0.0}], "agreement": {"margin": 0.04, "PBEsol against r²SCAN+rVV10": {"on_each_member's_sign": {"agree": 14, "disagree": 0, "too_close_to_tell": 6}, "on_each_pair's_order": {"agree": 148, "disagree": 4, "too_close_to_tell": 38}, "mean_difference": -0.009, "mean_absolute_difference_as_percent_of_the_mean_size": 17.9, "mean_absolute_difference_in_changes_between_members_as_percent_of_their_mean_size": 21.9}, "rev-vdW-DF2 against r²SCAN+rVV10": {"on_each_member's_sign": {"agree": 13, "disagree": 0, "too_close_to_tell": 7}, "on_each_pair's_order": {"agree": 150, "disagree": 2, "too_close_to_tell": 38}, "mean_difference": -0.0225, "mean_absolute_difference_as_percent_of_the_mean_size": 18.2, "mean_absolute_difference_in_changes_between_members_as_percent_of_their_mean_size": 20.5}, "RPBE against r²SCAN+rVV10": {"on_each_member's_sign": {"agree": 14, "disagree": 0, "too_close_to_tell": 6}, "on_each_pair's_order": {"agree": 152, "disagree": 0, "too_close_to_tell": 38}, "mean_difference": -0.005, "mean_absolute_difference_as_percent_of_the_mean_size": 12.6, "mean_absolute_difference_in_changes_between_members_as_percent_of_their_mean_size": 14.6}}}, {"quantity": "the first layer buried under the substrate's top one, over lying on it, in eV per atom", "methods_and_checks": ["Slab DFT in our DFT code, on pseudomorphic layers in the face's smallest cell, whose stacking r²SCAN+rVV10 chose and each method relaxed (VASP's values are single points). A negative first layer wets. This method missed our own mark against measurements. In r²SCAN+rVV10 the first layer's sign gave the observed growth in 29 of 35 pairs, and wrongly said 'wets' in 1 and 'does not wet' in 5, while guessing that metals alone are wetted gets 29. Most of the latter misses are cobalt's. Real growth needn't be in equilibrium, and no nitride or carbide was among those pairs. On twelve of their own faces, metals' layers, which should be zero, were within 0.04 eV of it (about 1% of their cohesive energies). The smallest cell can hold a layer that isn't stable. "], "members": [{"member": "Ag", "note": "Its own record lists doubts.", "r²SCAN+rVV10": 1.27, "PBEsol": 1.34, "rev-vdW-DF2": 1.3, "RPBE": 1.27}, {"member": "Al", "note": "Its own record lists doubts.", "r²SCAN+rVV10": 0.22, "PBEsol": 0.23, "rev-vdW-DF2": 0.21, "RPBE": 0.02}, {"member": "Au", "note": "Its own record lists doubts.", "r²SCAN+rVV10": 1.06, "PBEsol": 1.11, "rev-vdW-DF2": 1.11, "RPBE": 1.07}, {"member": "Co", "note": "Its own record lists doubts.", "r²SCAN+rVV10": 0.19, "PBEsol": 0.18, "rev-vdW-DF2": 0.16, "RPBE": 0.1}, {"member": "Cu", "note": "Its own record lists doubts.", "r²SCAN+rVV10": 0.53, "PBEsol": 0.64, "rev-vdW-DF2": 0.62, "RPBE": 0.53}, {"member": "Fe", "note": "Its own record lists doubts.", "r²SCAN+rVV10": 0.13, "PBEsol": 0.14, "rev-vdW-DF2": 0.11, "RPBE": 0.04}, {"member": "Ir", "note": "Its own record lists doubts.", "r²SCAN+rVV10": -0.41, "PBEsol": -0.39, "rev-vdW-DF2": -0.36, "RPBE": -0.38}, {"member": "Mo", "note": "Its own record lists doubts.", "r²SCAN+rVV10": -0.68, "PBEsol": -0.68, "rev-vdW-DF2": -0.7, "RPBE": -0.73}, {"member": "Nb", "note": "Its own record lists doubts.", "r²SCAN+rVV10": -0.68, "PBEsol": -0.7, "rev-vdW-DF2": -0.76, "RPBE": -0.81}, {"member": "Ni", "note": "Its own record lists doubts.", "r²SCAN+rVV10": 0.21, "PBEsol": 0.33, "rev-vdW-DF2": 0.31, "RPBE": 0.22}, {"member": "Os", "note": "Its own record lists doubts.", "r²SCAN+rVV10": -0.71, "PBEsol": -0.71, "rev-vdW-DF2": -0.67, "RPBE": -0.69}, {"member": "Pd", "note": "Its own record lists doubts.", "r²SCAN+rVV10": 0.56, "PBEsol": 0.61, "rev-vdW-DF2": 0.6, "RPBE": 0.6}, {"member": "Pt", "note": "Its own record lists doubts.", "r²SCAN+rVV10": 0.18, "PBEsol": 0.22, "rev-vdW-DF2": 0.23, "RPBE": 0.21}, {"member": "Re", "note": "Its own record lists doubts.", "r²SCAN+rVV10": -0.86, "PBEsol": -0.86, "rev-vdW-DF2": -0.83, "RPBE": -0.86}, {"member": "Ru", "note": "Its own record lists doubts.", "r²SCAN+rVV10": -0.32, "PBEsol": -0.36, "rev-vdW-DF2": -0.35, "RPBE": -0.35}, {"member": "Ta", "note": "Its own record lists doubts.", "r²SCAN+rVV10": -0.98, "PBEsol": -0.96, "rev-vdW-DF2": -1.0, "RPBE": -1.06}, {"member": "Ti", "note": "Its own record lists doubts.", "r²SCAN+rVV10": -0.48, "PBEsol": -0.42, "rev-vdW-DF2": -0.48, "RPBE": -0.55}, {"member": "V", "note": "Its own record lists doubts.", "r²SCAN+rVV10": -0.3, "PBEsol": -0.42, "rev-vdW-DF2": -0.45, "RPBE": -0.47}, {"member": "W", "note": "Its own record lists doubts.", "r²SCAN+rVV10": -0.99, "PBEsol": -0.97, "rev-vdW-DF2": -0.96, "RPBE": -1.01}, {"member": "Zn", "note": "Its own record lists doubts.", "r²SCAN+rVV10": 0.67, "PBEsol": 0.74, "rev-vdW-DF2": 0.71, "RPBE": 0.58}], "agreement": {"margin": 0.04, "PBEsol against r²SCAN+rVV10": {"on_each_member's_sign": {"agree": 20, "disagree": 0}, "on_each_pair's_order": {"agree": 173, "disagree": 0, "too_close_to_tell": 17}, "mean_difference": 0.023, "mean_absolute_difference_as_percent_of_the_mean_size": 7.3, "mean_absolute_difference_in_changes_between_members_as_percent_of_their_mean_size": 7.5}, "rev-vdW-DF2 against r²SCAN+rVV10": {"on_each_member's_sign": {"agree": 20, "disagree": 0}, "on_each_pair's_order": {"agree": 175, "disagree": 1, "too_close_to_tell": 14}, "mean_difference": 0.0095, "mean_absolute_difference_as_percent_of_the_mean_size": 8.0, "mean_absolute_difference_in_changes_between_members_as_percent_of_their_mean_size": 8.1}, "RPBE against r²SCAN+rVV10": {"on_each_member's_sign": {"agree": 18, "disagree": 0, "too_close_to_tell": 2}, "on_each_pair's_order": {"agree": 174, "disagree": 1, "too_close_to_tell": 15}, "mean_difference": -0.044, "mean_absolute_difference_as_percent_of_the_mean_size": 10.1, "mean_absolute_difference_in_changes_between_members_as_percent_of_their_mean_size": 10.0}}}]}